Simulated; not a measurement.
{"property": "nucleation of a metal on a surface: a small cluster, flat against heaped", "metal": "Sn", "atoms": 2, "substrate": "α-cristobalite SiO₂(101) with 2.4 OSiMe₃ and 2.4 OH per nm²", "series": ["Sn clusters on α-cristobalite SiO₂(101) with 2.4 OSiMe₃ and 2.4 OH per nm², by the number of atoms", "Clusters of 2 atoms on α-cristobalite SiO₂(101) with 2.4 OSiMe₃ and 2.4 OH per nm², by the metal", "Clusters of 2 Sn atoms, by the substrate"], "slab": "The slab was cut from the bulk crystal, with two sheets of tetrahedra. Its lowest layers are held at the bulk's places, and their cut bonds are capped with H. Its top was annealed with the learned potential PET-MAD-S 1.6, and r²SCAN+rVV10 then chose among several forms. SiMe₃ took the place of H in half of the silanols. Its cell has 160 atoms. The groups are crowded, and this is one of several ways to place them.", "method": "Plane-wave PAW DFT, with a dipole correction, a 2×2 k-mesh and 0.03 eV of Gaussian smearing, from which the energies are extrapolated to none. r²SCAN+rVV10 (cutoff 570 eV) chose the structures. PBEsol (510 eV) and rev-vdW-DF2 (510 eV) relaxed those again wherever they give a value, with no wider search. All are on r²SCAN+rVV10's lattice. HSE06+D3(BJ) (510 eV) gives single points on r²SCAN+rVV10's structures. In the DFT code each final energy had a search for lower electronic states with collinear spins, which doesn't try every magnetic order. There is no spin–orbit, zero-point or thermal term, and no vibrations were calculated. The free atom is in each method's lowest state, which needn't be the real atom's.", "search": "The learned potentials PET-MAD-S v1.6.0 and PET-OMat-S v1.0.0 (with D3) and a third one relaxed 406 random, grown and altered starts, some of them as deep as the lone adatom, and any that split or came within 4.3 Å of its periodic image was dropped. r²SCAN+rVV10 at 450 eV on a 1×1 k-mesh shifted off Γ began to relax 22 of their low structures, and went on with 11, of which 4 had the full settings. A potential also chose some of the relaxations' steps, but every structure here ends on DFT's own forces (at most 0.06 eV/Å, or 0.08 in the other relaxed methods).", "definitions": "A cluster is heaped if an atom sits on top of others, or stands over 1.2 Å above one and clearly further from the slab, so an upright one counts. Any other is called flat, and can be tilted, puckered or even three-dimensional. Either may be a saddle. One under which a bond of the slab has parted counts apart, as reacted. Reactions, alloying and defects weren't searched for. But for their difference, the energies are of the lower of flat and heaped, and a positive binding is a gain.", "known_errors": "This method missed our own marks against measurements. In r²SCAN+rVV10, dimers' binding on metals had a median error of 47% (0.09 eV; always guessing the measured median gives 34%), too strong in 6 of 14, with the right sign in 10 of 11 changes over 0.1 eV. Lone atoms' binding, nearly all on metals, had a median error of 26% (0.53 eV; always guessing the measured median gives 15%), too strong in 21 of 26, with the right sign in 48 of 62 changes over 0.1 eV. Whether the flat cluster of six is the lower gave the observed wetting in 50 of 59 pairs, and wrongly said 'wets' in 9 and 'does not wet' in 0, while guessing that metals alone are wetted gets 50. No nitride, silica or passivated face was among these. A search of twice the effort from another seed, on 25 random pairs of this sort, ended over 0.1 eV lower for 8 of 129 structures and as much higher for 1 (by at most 1.2 eV, or 11% of that one's binding against free atoms). It found 6 forms that the first hadn't, and missed 3. With a denser mesh (and a metal one layer thicker) or a wider sheet, the binding per atom of 12 clusters of four against free atoms moved by at most 0.09 eV (2%). Heaped less flat moved by at most 0.11 eV (10% of its mean size), but for one case whose new search missed the lowest heap, by 2.0 eV.", "doubts": ["Some of these results are doubtful; see the notes after them."], "note": "Its heaped form reaches 2.5 Å deeper than the flat one, into the surface or a hollow of it, and so isn't a mound on top.", "energies_eV": {"heaped less flat, for the whole cluster (positive if flat is lower)": {"r²SCAN+rVV10": -0.26, "PBEsol": -0.13, "rev-vdW-DF2": -0.18, "HSE06+D3(BJ)": -0.3}, "binding per atom, against lone adatoms": {"r²SCAN+rVV10": 0.88, "PBEsol": 1.02, "rev-vdW-DF2": 0.95, "HSE06+D3(BJ)": 0.85}, "binding of the last atom, against a lone adatom": {"r²SCAN+rVV10": 1.76, "PBEsol": 2.05, "rev-vdW-DF2": 1.91, "HSE06+D3(BJ)": 1.71}, "binding per atom, against free atoms": {"r²SCAN+rVV10": 1.57, "PBEsol": 1.56, "rev-vdW-DF2": 1.57, "HSE06+D3(BJ)": 1.65}}, "agreement_on_the_sign": {"heaped less flat, for the whole cluster (positive if flat is lower)": "all 4 methods agree", "binding per atom, against lone adatoms": "all 4 methods agree"}, "structures_in_r²SCAN+rVV10": {"surface_cell_ang": [[12.86, 0.0], [-2.05, 12.69]], "flat": {"shape": "a line", "raised_atoms": 0, "distances_between_neighbours_ang": [2.76], "each_atom's_nearest_in_the_slab_ang": ["H 3.08, H 3.20, H 3.23", "H 3.13, H 3.19, H 3.44"], "heights_over_the_clean_slab's_highest_atom_but_H_ang": [1.08, 1.27], "largest_move_of_a_slab_atom_but_H_ang": 0.14, "bader_charge_e": 0.06, "atoms'_Hirshfeld_moments_muB": [0.9, 0.9], "moment_of_the_cell_muB": 2.0, "highest_filled_and_lowest_empty_level_on_the_mesh_from_the_vacuum_eV": [-4.35, -3.56], "binding_within_the_cluster_lifted_off_and_frozen_eV": 2.56, "binding_of_that_frozen_cluster_to_the_slab_eV": 0.32, "distance_to_its_periodic_image_ang": 10.6, "atoms_from_its_middle_ang": ["Sn 0.87 -1.06 -0.10", "Sn -0.87 1.06 0.10"], "nearest_slab_atoms_ang": ["H -1.50 -2.46 -1.49", "H 0.55 2.42 -2.34", "H -3.74 0.98 -1.29", "H 3.06 0.86 -1.41", "H 1.22 -3.41 -2.28", "H 0.86 3.74 -1.20"]}, "heaped": {"shape": "a line", "raised_atoms": 1, "distances_between_neighbours_ang": [2.77], "each_atom's_nearest_in_the_slab_ang": ["O 2.54, H 2.77", "H 3.02, H 3.15"], "heights_over_the_clean_slab's_highest_atom_but_H_ang": [-1.4, 0.5], "largest_move_of_a_slab_atom_but_H_ang": 0.83, "bader_charge_e": 0.15, "atoms'_Hirshfeld_moments_muB": [0.6, 1.1], "moment_of_the_cell_muB": 2.0, "highest_filled_and_lowest_empty_level_on_the_mesh_from_the_vacuum_eV": [-4.36, -3.36], "binding_within_the_cluster_lifted_off_and_frozen_eV": 2.56, "binding_of_that_frozen_cluster_to_the_slab_eV": 0.58, "distance_to_its_periodic_image_ang": 11.2, "atoms_from_its_middle_ang": ["Sn 0.90 -0.45 -0.95", "Sn -0.90 0.45 0.95"], "nearest_slab_atoms_ang": ["O -0.19 0.77 -2.89", "H 2.71 -1.85 -2.50", "H 0.20 3.19 0.33", "H -0.68 1.57 -2.65", "H -2.62 -1.74 -0.51", "H 0.23 -3.59 -0.55", "H 2.26 2.12 0.57", "H -1.87 -2.01 -2.08"]}}, "states_in_HSE06+D3(BJ)": {"flat": {"moment_of_the_cell_muB": 2.0, "highest_filled_and_lowest_empty_level_on_the_mesh_from_the_vacuum_eV": [-4.55, -3.33]}, "heaped": {"moment_of_the_cell_muB": 2.0, "highest_filled_and_lowest_empty_level_on_the_mesh_from_the_vacuum_eV": [-4.55, -3.11]}, "clean slab": {"band_edges_from_the_vacuum_on_a_2x2_mesh_through_Gamma_eV": [-7.51, -0.78]}, "D3's_part_of_heaped_less_flat_which_can_jump_with_coordination_eV": -0.4}, "lone_adatom": {"binding_against_the_free_atom_eV": {"r²SCAN+rVV10": 0.69, "PBEsol": 0.54, "rev-vdW-DF2": 0.61, "HSE06+D3(BJ)": 0.8}, "in_r²SCAN+rVV10": {"each_atom's_nearest_in_the_slab_ang": ["O 2.50"], "heights_over_the_clean_slab's_highest_atom_but_H_ang": [-1.55], "largest_move_of_a_slab_atom_but_H_ang": 0.31, "bader_charge_e": 0.13, "atoms'_Hirshfeld_moments_muB": [1.5], "moment_of_the_cell_muB": 2.0, "highest_filled_and_lowest_empty_level_on_the_mesh_from_the_vacuum_eV": [-3.67, -2.27]}}, "free_atom's_unpaired_electrons": {"r²SCAN+rVV10": 2.0, "PBEsol": 2.0, "rev-vdW-DF2": 2.0, "HSE06+D3(BJ)": 2.0}, "clean_slab_in_r²SCAN+rVV10": {"band_edges_from_the_vacuum_on_a_2x2_mesh_through_Gamma_eV": [-6.86, -0.93]}, "notes_on_the_results": {"doubts": ["The lone adatom lies 1.6 Å below the slab's highest atom but H, and so in the surface or a hollow of it.", "Under the heaped cluster, a slab atom over 4.5 Å away moved by 0.8 Å, so its energy may include a change of the surface itself.", "An atom of the heaped cluster lies 1.4 Å below the slab's highest atom but H, and so in the surface or a hollow of it.", "In r²SCAN+rVV10 the lone adatom has sunk into the surface, while 1 of the 2 atoms of the cluster that the energies use lies over 1.5 Å higher. So its bindings against lone adatoms include the cost of bringing those up, and don't say how atoms bind when they meet on top of the surface.", "The program questioned the state or energy of the free atom in PBEsol (fractionally_occupied_shell) and the free atom in rev-vdW-DF2 (fractionally_occupied_shell)."]}, "run_times": ["relaxations with a learned potential, and not DFT, 6 runs (161 to 162 atoms): 1 to 18 s each on one shared H100.", "search for a cluster's structures on the learned potential PET-MAD-S v1.6.0, 2 runs (161 to 162 atoms): 702 to 1,293 s each on 8 vCPUs (AMD EPYC, Intel Xeon).", "search for a cluster's structures on the learned potential PET-OMat-S v1.0.0, 2 runs (161 to 162 atoms): 1,017 to 1,963 s each on 8 vCPUs (AMD EPYC, Intel Xeon).", "r²SCAN+rVV10 points of a first look at a cluster, in the DFT code, 12 runs (161 to 162 atoms): 12 to 16 s each on one H100.", "r²SCAN+rVV10 points of a first look at a cluster (first steps chosen on PET-MAD-S v1.6.0, corrected to them), in the DFT code, 11 runs (161 to 162 atoms): 23 to 37 s each on one H100.", "r²SCAN+rVV10 points of a first look at a cluster (first steps chosen on PET-OMat-S v1.0.0, corrected to them), in the DFT code, 7 runs (161 to 162 atoms): 20 to 38 s each on one H100.", "r²SCAN+rVV10 points that relax a cluster, in the DFT code, 6 runs (161 to 162 atoms): 14 to 23 s each on one H100.", "r²SCAN+rVV10 points that relax a cluster (first steps chosen on PET-MAD-S v1.6.0, corrected to them), in the DFT code, 7 runs (161 to 162 atoms): 21 to 47 s each on one H100.", "r²SCAN+rVV10 points that relax a cluster, with the search for lower states, in the DFT code, 4 runs (161 to 162 atoms): 28 to 30 s each on one H100.", "r²SCAN+rVV10 points that relax a cluster, with the search for lower states (first steps chosen on PET-MAD-S v1.6.0, corrected to them), in the DFT code (162 atoms): 62 s on one H100.", "search for a cluster's structures at the lone adatom's depth, on the learned potential PET-MAD-S v1.6.0, 2 runs (162 atoms): 259 to 319 s each on 16 vCPUs (AMD EPYC, Intel Xeon).", "search for a cluster's structures at the lone adatom's depth, on the learned potential PET-OMat-S v1.0.0, 2 runs (162 atoms): 399 to 419 s each on 16 vCPUs (AMD EPYC).", "r²SCAN+rVV10 points that relax a cluster (first steps chosen on PET-OMat-S v1.0.0, corrected to them), in the DFT code, 2 runs (161 to 162 atoms): 71 to 81 s each on one H100.", "PBEsol points that relax a cluster, with the search for lower states, in the DFT code, 2 runs (161 to 162 atoms): 33 to 37 s each on one H100.", "rev-vdW-DF2 points that relax a cluster, with the search for lower states, in the DFT code, 2 runs (161 to 162 atoms): 31 to 36 s each on one H100.", "HSE06+D3(BJ) single point of a cluster on its slab, with the search for lower states, in the DFT code, 3 runs (161 to 162 atoms): 74 to 91 s each on one H100.", "r²SCAN+rVV10 single points of a cluster lifted off its slab, with the search for lower states, in the DFT code, 2 runs (2 atoms): 10 s each on one H100.", "PBEsol points that relax a cluster, with the search for lower states (first steps chosen on PET-MAD-S v1.6.0, corrected to them), in the DFT code (162 atoms): 67 s on one H100.", "rev-vdW-DF2 points that relax a cluster, with the search for lower states (first steps chosen on PET-MAD-S v1.6.0, corrected to them), in the DFT code (162 atoms): 70 s on one H100.", "r²SCAN+rVV10 relaxation of a clean slab (160 atoms): 491 s on 16 vCPUs (Intel Xeon).", "test of whether clusters break a slab's bonds, on the learned potential PET-MAD-S v1.6.0 (164 atoms): 353 s on 4 vCPUs (AMD EPYC).", "test of whether clusters break a slab's bonds, on the learned potential PET-OMat-S v1.0.0 (164 atoms): 537 s on 4 vCPUs (AMD EPYC).", "drawing of a cluster's random starts, 14 runs (161 to 166 atoms): 2 to 4 s each on 4 vCPUs (AMD EPYC).", "PBEsol relaxation of a clean slab, 2 runs (160 atoms): 266 to 339 s each on 16 vCPUs (Intel Xeon).", "rev-vdW-DF2 relaxation of a clean slab, 2 runs (160 atoms): 228 to 1,029 s each on 16 vCPUs (AMD EPYC, Intel Xeon).", "r²SCAN+rVV10 single point of a clean slab, with the search for lower states, in the DFT code (160 atoms): 132 s on 16 vCPUs (AMD EPYC).", "r²SCAN+rVV10 states of a free atom in the DFT code (1 atoms): 113 s on 8 vCPUs (AMD EPYC).", "r²SCAN+rVV10 single point of a clean slab, for its band edges, in the DFT code (160 atoms): 9 s on one H200.", "PBEsol single point of a clean slab, with the search for lower states, in the DFT code (160 atoms): 150 s on 16 vCPUs (AMD EPYC).", "PBEsol states of a free atom in the DFT code (1 atoms): 78 s on 8 vCPUs (AMD EPYC).", "rev-vdW-DF2 single point of a clean slab, with the search for lower states, in the DFT code (160 atoms): 121 s on 16 vCPUs (AMD EPYC).", "rev-vdW-DF2 states of a free atom in the DFT code (1 atoms): 86 s on 8 vCPUs (AMD EPYC).", "HSE06+D3(BJ) single point of a clean slab, with the search for lower states, in the DFT code (160 atoms): 59 s on one H200.", "HSE06+D3(BJ) states of a free atom in the DFT code (1 atoms): 126 s on 8 vCPUs (AMD EPYC).", "HSE06+D3(BJ) single point of a clean slab, for its band edges, in the DFT code (160 atoms): 12 s on one H200."]}